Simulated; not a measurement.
{"material": "Fm-3m LaS(100) on 6H SiC(10-10)", "family": "metals on semiconductors and insulators", "design": {"substrate": "SiC 6H", "film": "LaS", "fit": 1}, "method": "One abrupt interface between two stoichiometric slabs in vacuum, at 0 K, with the film strained to the substrate. Indices are on the axes of each space group's standard setting. Each crystal was relaxed beforehand in r²SCAN+rVV10 in VASP. The learned potential PET-MAD ranked its faces and endings, and with D3 chose the arrangement, and but for magnetic metals and some other magnets set the film's thinning and inner displacements and each slab's far face, which DFT holds as they are. r²SCAN+rVV10 in our DFT code (PAW, 480 eV, dipole correction) relaxed up to 6 Å on each side of the interface, and the same atoms of each slab alone, for up to three pairs of endings. The values are those of the pair with the highest work of separation less the cost of its two cuts, which is the potential's less what the bare slabs gain in DFT. Band edges are those of the unstrained bulk crystals in HSE06, plus any spin–orbit shift from r²SCAN in VASP, lined up by the atoms' potentials in each slab's middle, and followed to the interface along any field there.", "check_against_measurements": {"summary": "The barriers were compared with published measurements on 249 pairs, whatever face was measured and with a pair's two barriers related by its measured gap, and were 0.45 eV off for electrons and 0.53 for holes (root mean square), with the largest misses on wide gaps. Their differences between two substrates under one metal beat predicting none, though for electrons only narrowly without the gaps of over 5 eV, but those between two metals on one substrate didn't: they were 0.44 eV off against 0.38, though 70% of those measured at 0.2 eV or more had the right sign. The works were compared with those of 62 pairs, mostly from liquid drops on ceramics or glass and then raised by 28% (the median by which the solid metals' calculated surface energies exceed their liquids' measured surface tensions), and were 0.76 J/m² too high on average, most of all on nitrides, SiC and diamond, and their differences were worse than predicting none (1.04 against 0.54 J/m²). The dipole is unchecked. Where two metals' barriers were calculated to differ by 0.65 eV or more, the measured difference was typically a third of that, so a ranking of metals is the calculation's, and may not hold in real contacts. The 25 electron barriers that were calculated at 0.6 eV or less, with 1.5 eV or more for holes, were 0.5 eV too low on average. About a fifth of the library was added after this comparison: most of its magnets, ordered alloys and semimetals, every crystal of over 24 atoms, and those with Pr, Nd or a noble gas. Eleven electron barriers with those metals, seven of them Cr's, were then 0.77 eV off, or 0.43 without Cr on BN, which was 2.2 eV too low. Three more were stopped unfinished.", "properties": {"electron barrier": {"bar": "missed, with an error in a change of substrate of 0.63 eV, against a bar of 0.40 and 1.31 for predicting no change", "least_change_taken_as_resolved": "0.65 eV"}, "hole barrier": {"bar": "missed, with an error in a change of substrate of 0.80 eV, against a bar of 0.40 and 1.71 for predicting no change", "least_change_taken_as_resolved": "0.8 eV"}}, "failed": {"a barrier's change between two metals on one substrate": "an error of 0.44 eV, against a bar of 0.40 and 0.38 for predicting no change", "work of separation": "an error in a change of 1.04 J/m², against a bar of 0.45 and 0.54 for predicting no change"}}, "warnings": ["Nothing tests how far the two crystals would react in time, or whether this interface could be grown. Other faces, endings or oxygen contents can give very different values."], "caution": "Some of these results are doubtful; see the notes after them.", "substrate": {"formula": "SiC", "space_group": "P6_3mc (6H)", "lattice_lengths_A": [3.074, 3.074, 15.086], "face": "(10-10)", "cells_in_the_ending": 1, "outer_planes_before_relaxing": "SiC, Si₂C₂ at 0.9 Å, Si₂C₂ at 1.8 Å, Si₂C₂ at 2.7 Å (the cut goes through a plane of Si₂C₂, and leaves it partly filled, with SiC)", "on_the_relaxed_bare_face": "each element's outermost atom lies at a depth of 0.0 Å for C and 0.0 Å for Si", "hse06_gap_eV": 2.91, "r2scan_rvv10_gap_without_spin_orbit_coupling_eV": 2.36, "spin_orbit_coupling_included": false, "bare_ionisation_energy_eV": 6.38, "bare_electron_affinity_eV": 3.47}, "film": {"formula": "LaS", "space_group": "Fm-3m", "lattice_lengths_A": [5.866, 5.866, 5.866], "face": "(100)", "cells_in_the_ending": 1, "outer_planes_before_relaxing": "LaS, LaS at 2.9 Å", "on_the_relaxed_bare_face": "each element's outermost atom lies at a depth of 0.0 Å for S and 0.2 Å for La", "note": "The lattice lengths are the unstrained crystal's, and the bare levels the strained film's.", "bare_work_function_eV": 2.0}, "fit": "5 cells of LaS(100) on 2 of SiC(10-10), with [001] along [1-210], in 92.8 Å² and 208 atoms; the film is strained by +4.8% and +2.9% in the plane and −1.4% along its normal", "values": {"electron_barrier_eV": 1.8, "hole_barrier_eV": 1.12, "shortest_distance_across_A": 2.5}, "standard_errors": {}, "definitions": {"electron_barrier_eV": "The substrate's conduction edge less the Fermi level.", "hole_barrier_eV": "The Fermi level less the substrate's valence edge.", "shortest_distance_across_A": "The shortest distance between an atom of the substrate and one of the film."}, "search": ["the learned potential PET-MAD, with D3's dispersion, relaxed 30 placings of 3 pairs of endings, and has a work of separation of 2.38 J/m² for this one", "SiC ends, before relaxing and in one cell of its face, in SiC, Si₂C₂ at 0.9 Å, Si₂C₂ at 1.8 Å, Si₂C₂ at 2.7 Å (the cut goes through a plane of Si₂C₂, and leaves it partly filled, with SiC)", "LaS ends, before relaxing and in one cell of its face, in LaS, LaS at 2.9 Å"], "bonding": "shortest distance across 2.50 Å (La–C, the film's atom first); contacts within 1.17 times their covalent radii and 0.7 Å of both atoms' shortest: La–C 9.7 per nm² at 2.50–3.17 Å, La–Si 12.9 per nm² at 2.91–3.57 Å", "structure": {"cell_A": [[-6.149, 0.0, 0.0], [-3.074, -15.086, 0.0], [0.0, 0.0, 43.2]], "symbols": "Si C Si Si C C Si Si C C Si Si C C Si Si C C Si Si C C Si Si C C Si Si C C Si Si C C Si Si C C Si Si C C Si Si C C Si Si C C Si Si C C Si Si C C Si Si C C Si Si C C Si Si C C Si Si C C Si Si C C Si Si C C Si C Si C Si Si C C Si Si C C Si Si C C Si Si C C Si Si C C Si Si C C Si Si C C Si Si C C Si Si C C Si Si C C Si Si C C Si Si C C Si Si C C Si Si C C Si Si C C Si Si C C Si Si C C Si Si C C Si Si C C Si Si C C Si C La S La S La S La S La S La S La S La S La S La S La S La S La S La S La S La S La S La S La S La S", "substrate_atoms": 168, "positions_from_the_learned_potential_A": [[-4.61, -14.98, 6.9], [-4.61, -13.27, 6.82], [-3.08, -2.6, 7.58], [-3.07, -12.53, 7.47], [-3.07, -0.74, 7.48], [-3.08, -10.74, 7.7], [-4.61, -9.98, 8.31], [-4.61, -5.05, 8.59], [-4.61, -8.18, 8.57], [-4.61, -3.19, 8.45], [-6.15, -15.06, 9.36], [-6.15, -7.59, 9.29], [-6.15, -5.67, 9.36], [-6.15, -13.21, 9.35], [-4.61, -2.52, 10.25], [-4.61, -12.55, 10.21], [-4.61, -0.65, 10.2], [-4.61, -10.68, 10.23], [-6.15, -10.06, 11.09], [-6.15, -5.04, 11.15], [-6.15, -8.16, 11.13], [-6.15, -3.15, 11.11], [-4.61, -15.07, 12.0], [-4.61, -7.57, 11.99], [-4.61, -5.65, 12.0], [-4.61, -13.19, 12.0], [-3.07, -2.51, 12.89], [-3.07, -12.57, 12.89], [-3.07, -0.63, 12.89], [-3.07, -10.68, 12.89], [-4.61, -10.05, 13.77], [-4.61, -5.02, 13.77], [-4.61, -8.17, 13.77], [-4.61, -3.14, 13.77], [-6.15, -15.08, 14.66], [-6.15, -7.54, 14.66], [-6.15, -5.65, 14.66], [-6.15, -13.19, 14.66], [-4.61, -2.51, 15.55], [-4.61, -12.57, 15.55], [-4.61, -0.63, 15.55], [-4.61, -10.68, 15.55], [-6.15, -10.05, 16.44], [-6.15, -5.02, 16.44], [-6.15, -8.17, 16.44], [-6.15, -3.14, 16.44], [-4.61, -15.08, 17.32], [-4.61, -7.54, 17.32], [-4.61, -5.65, 17.32], [-4.61, -13.19, 17.32], [-3.07, -2.51, 18.21], [-3.07, -12.57, 18.21], [-3.07, -0.63, 18.21], [-3.07, -10.68, 18.21], [-4.61, -10.05, 19.1], [-4.61, -5.02, 19.1], [-4.61, -8.17, 19.1], [-4.61, -3.14, 19.1], [-3.08, -0.01, 20.01], [-6.15, -7.53, 19.97], [-6.15, -5.65, 19.97], [-6.15, -13.19, 19.99], [-4.61, -2.5, 20.88], [-4.61, -12.58, 20.89], [-4.61, -0.62, 20.91], [-4.61, -10.69, 20.87], [-6.15, -10.06, 21.74], [-6.16, -5.01, 21.74], [-6.15, -8.18, 21.74], [-6.14, -3.14, 21.74], [-1.54, -0.02, 22.67], [-4.61, -7.54, 22.59], [-4.61, -5.67, 22.58], [-4.61, -13.2, 22.69], [-3.1, -2.5, 23.56], [-3.06, -12.58, 23.57], [-3.04, -0.63, 23.58], [-3.08, -10.69, 23.51], [-4.61, -10.08, 24.39], [-4.61, -5.03, 24.34], [-4.61, -8.18, 24.4], [-4.61, -3.17, 24.41], [-6.15, -7.45, 25.14], [-6.16, -5.61, 25.24], [-7.69, -14.98, 6.9], [-7.68, -13.27, 6.82], [-6.15, -2.6, 7.58], [-6.15, -12.53, 7.47], [-6.15, -0.74, 7.48], [-6.15, -10.74, 7.7], [-7.69, -9.98, 8.31], [-1.54, -5.05, 8.59], [-7.69, -8.18, 8.57], [-1.54, -3.19, 8.45], [-3.07, -15.06, 9.36], [-3.08, -7.59, 9.29], [-3.08, -5.67, 9.36], [-3.07, -13.21, 9.35], [-1.54, -2.52, 10.25], [-7.68, -12.55, 10.21], [-1.54, -0.65, 10.2], [-7.68, -10.68, 10.23], [-3.07, -10.06, 11.09], [-3.08, -5.04, 11.15], [-3.08, -8.16, 11.13], [-3.07, -3.15, 11.11], [-7.69, -15.07, 12.0], [-7.69, -7.57, 11.99], [-1.54, -5.65, 12.0], [-7.69, -13.19, 12.0], [-6.15, -2.51, 12.89], [-6.15, -12.57, 12.89], [-6.15, -0.63, 12.89], [-6.15, -10.68, 12.89], [-7.69, -10.05, 13.77], [-1.54, -5.02, 13.77], [-7.69, -8.17, 13.77], [-1.54, -3.14, 13.77], [-3.07, -15.08, 14.66], [-3.07, -7.54, 14.66], [-3.07, -5.65, 14.66], [-3.07, -13.19, 14.66], [-1.54, -2.51, 15.55], [-7.69, -12.57, 15.55], [-1.54, -0.63, 15.55], [-7.69, -10.68, 15.55], [-3.07, -10.05, 16.44], [-3.07, -5.02, 16.44], [-3.07, -8.17, 16.44], [-3.07, -3.14, 16.44], [-7.69, -15.08, 17.32], [-1.54, -7.54, 17.32], [-1.54, -5.65, 17.32], [-7.69, -13.19, 17.32], [-6.15, -2.51, 18.21], [-6.15, -12.57, 18.21], [-6.15, -0.63, 18.21], [-6.15, -10.68, 18.21], [-7.69, -10.05, 19.1], [-1.54, -5.02, 19.1], [-7.69, -8.17, 19.1], [-1.54, -3.14, 19.1], [-6.14, -0.01, 20.01], [-3.07, -7.53, 19.97], [-3.07, -5.65, 19.97], [-3.07, -13.19, 19.99], [-1.54, -2.51, 20.89], [-7.68, -12.59, 20.89], [-1.54, -0.62, 20.87], [-7.68, -10.69, 20.87], [-3.07, -10.06, 21.74], [-3.07, -5.01, 21.74], [-3.07, -8.18, 21.74], [-3.08, -3.14, 21.74], [-4.61, -0.02, 22.79], [-1.54, -7.51, 22.61], [-1.54, -5.63, 22.62], [-7.69, -13.21, 22.67], [-6.13, -2.5, 23.56], [-6.16, -12.58, 23.56], [-6.18, -0.63, 23.58], [-6.15, -10.69, 23.51], [-7.69, -10.1, 24.41], [-1.54, -4.9, 24.42], [-7.69, -8.2, 24.39], [-1.54, -3.06, 24.39], [-3.08, -7.45, 25.14], [-3.06, -5.61, 25.24], [-4.62, -0.33, 36.14], [-1.55, -0.33, 36.38], [-1.54, -0.33, 33.39], [-4.62, -0.33, 33.38], [-4.62, -0.33, 30.22], [-1.55, -0.32, 30.42], [-1.53, -0.85, 25.66], [-4.63, -0.39, 27.36], [-1.55, -3.35, 36.14], [-4.62, -3.35, 36.38], [-4.62, -3.35, 33.39], [-1.55, -3.35, 33.38], [-1.55, -3.29, 30.48], [-4.62, -3.31, 30.4], [-4.62, -3.61, 26.89], [-1.54, -3.31, 27.7], [-7.7, -9.38, 36.14], [-4.62, -9.39, 36.38], [-4.62, -9.38, 33.39], [-7.7, -9.38, 33.38], [-7.69, -9.42, 30.52], [-4.62, -9.41, 30.44], [-4.62, -9.25, 27.32], [-7.69, -9.45, 27.77], [-4.62, -6.37, 36.14], [-1.55, -6.37, 36.38], [-1.54, -6.37, 33.39], [-4.62, -6.37, 33.38], [-4.62, -6.35, 30.61], [-1.55, -6.36, 30.47], [-1.54, -6.3, 27.39], [-4.61, -6.36, 27.95], [-4.62, -12.4, 36.14], [-7.7, -12.4, 36.38], [-7.69, -12.4, 33.39], [-4.62, -12.4, 33.38], [-4.62, -12.44, 30.37], [-7.7, -12.45, 30.35], [-7.7, -12.35, 26.79], [-4.63, -12.27, 27.59]], "relaxed_positions_A": [[-4.61, -14.98, 6.9], [-4.61, -13.27, 6.82], [-3.08, -2.6, 7.58], [-3.07, -12.53, 7.47], [-3.07, -0.74, 7.48], [-3.08, -10.74, 7.7], [-4.61, -9.98, 8.31], [-4.61, -5.05, 8.59], [-4.61, -8.18, 8.57], [-4.61, -3.19, 8.45], [-6.15, -15.06, 9.36], [-6.15, -7.59, 9.29], [-6.15, -5.67, 9.36], [-6.15, -13.21, 9.35], [-4.61, -2.52, 10.25], [-4.61, -12.55, 10.21], [-4.61, -0.65, 10.2], [-4.61, -10.68, 10.23], [-6.15, -10.06, 11.09], [-6.15, -5.04, 11.15], [-6.15, -8.16, 11.13], [-6.15, -3.15, 11.11], [-4.61, -15.07, 12.0], [-4.61, -7.57, 11.99], [-4.61, -5.65, 12.0], [-4.61, -13.19, 12.0], [-3.07, -2.51, 12.89], [-3.07, -12.57, 12.89], [-3.07, -0.63, 12.89], [-3.07, -10.68, 12.89], [-4.61, -10.05, 13.77], [-4.61, -5.02, 13.77], [-4.61, -8.17, 13.77], [-4.61, -3.14, 13.77], [-6.15, -15.08, 14.66], [-6.15, -7.54, 14.66], [-6.15, -5.65, 14.66], [-6.15, -13.19, 14.66], [-4.61, -2.51, 15.55], [-4.61, -12.57, 15.55], [-4.61, -0.63, 15.55], [-4.61, -10.68, 15.55], [-6.15, -10.05, 16.44], [-6.15, -5.02, 16.44], [-6.15, -8.17, 16.44], [-6.15, -3.14, 16.44], [-4.61, -15.08, 17.32], [-4.61, -7.54, 17.32], [-4.61, -5.65, 17.32], [-4.61, -13.19, 17.32], [-3.07, -2.51, 18.21], [-3.07, -12.57, 18.21], [-3.07, -0.63, 18.21], [-3.07, -10.68, 18.21], [-4.61, -10.05, 19.1], [-4.61, -5.02, 19.1], [-4.61, -8.17, 19.1], [-4.61, -3.14, 19.1], [-3.08, -0.01, 20.01], [-6.15, -7.54, 19.98], [-6.15, -5.66, 19.98], [-6.14, -13.19, 20.0], [-4.61, -2.5, 20.89], [-4.59, -12.57, 20.87], [-4.61, -0.62, 20.92], [-4.6, -10.68, 20.87], [-6.14, -10.06, 21.75], [-6.16, -5.0, 21.74], [-6.16, -8.18, 21.78], [-6.14, -3.14, 21.75], [-1.53, -0.03, 22.66], [-4.62, -7.53, 22.62], [-4.63, -5.67, 22.6], [-4.57, -13.21, 22.68], [-3.09, -2.49, 23.58], [-3.05, -12.58, 23.73], [-3.05, -0.61, 23.58], [-3.04, -10.67, 23.51], [-4.54, -10.13, 24.47], [-4.63, -5.01, 24.35], [-4.65, -8.2, 24.47], [-4.61, -3.15, 24.43], [-6.18, -7.4, 25.2], [-6.18, -5.56, 25.29], [-7.69, -14.98, 6.9], [-7.68, -13.27, 6.82], [-6.15, -2.6, 7.58], [-6.15, -12.53, 7.47], [-6.15, -0.74, 7.48], [-6.15, -10.74, 7.7], [-7.69, -9.98, 8.31], [-1.54, -5.05, 8.59], [-7.69, -8.18, 8.57], [-1.54, -3.19, 8.45], [-3.07, -15.06, 9.36], [-3.08, -7.59, 9.29], [-3.08, -5.67, 9.36], [-3.07, -13.21, 9.35], [-1.54, -2.52, 10.25], [-7.68, -12.55, 10.21], [-1.54, -0.65, 10.2], [-7.68, -10.68, 10.23], [-3.07, -10.06, 11.09], [-3.08, -5.04, 11.15], [-3.08, -8.16, 11.13], [-3.07, -3.15, 11.11], [-7.69, -15.07, 12.0], [-7.69, -7.57, 11.99], [-1.54, -5.65, 12.0], [-7.69, -13.19, 12.0], [-6.15, -2.51, 12.89], [-6.15, -12.57, 12.89], [-6.15, -0.63, 12.89], [-6.15, -10.68, 12.89], [-7.69, -10.05, 13.77], [-1.54, -5.02, 13.77], [-7.69, -8.17, 13.77], [-1.54, -3.14, 13.77], [-3.07, -15.08, 14.66], [-3.07, -7.54, 14.66], [-3.07, -5.65, 14.66], [-3.07, -13.19, 14.66], [-1.54, -2.51, 15.55], [-7.69, -12.57, 15.55], [-1.54, -0.63, 15.55], [-7.69, -10.68, 15.55], [-3.07, -10.05, 16.44], [-3.07, -5.02, 16.44], [-3.07, -8.17, 16.44], [-3.07, -3.14, 16.44], [-7.69, -15.08, 17.32], [-1.54, -7.54, 17.32], [-1.54, -5.65, 17.32], [-7.69, -13.19, 17.32], [-6.15, -2.51, 18.21], [-6.15, -12.57, 18.21], [-6.15, -0.63, 18.21], [-6.15, -10.68, 18.21], [-7.69, -10.05, 19.1], [-1.54, -5.02, 19.1], [-7.69, -8.17, 19.1], [-1.54, -3.14, 19.1], [-6.14, -0.02, 20.01], [-3.08, -7.53, 19.98], [-3.07, -5.65, 19.98], [-3.07, -13.21, 19.99], [-1.54, -2.51, 20.89], [-7.69, -12.58, 20.87], [-1.54, -0.62, 20.86], [-7.68, -10.69, 20.87], [-3.06, -10.06, 21.76], [-3.08, -5.0, 21.75], [-3.08, -8.18, 21.76], [-3.08, -3.13, 21.77], [-4.61, -0.03, 22.79], [-1.55, -7.51, 22.63], [-1.54, -5.63, 22.64], [-7.69, -13.2, 22.68], [-6.13, -2.5, 23.56], [-6.13, -12.5, 23.24], [-6.18, -0.63, 23.57], [-6.11, -10.71, 23.56], [-7.67, -10.13, 24.51], [-1.54, -4.88, 24.43], [-7.7, -8.2, 24.44], [-1.52, -3.05, 24.42], [-3.11, -7.4, 25.01], [-3.09, -5.61, 25.25], [-5.07, -0.26, 36.15], [-2.0, -0.26, 36.39], [-1.99, -0.26, 33.41], [-5.07, -0.26, 33.4], [-5.09, -0.26, 30.23], [-2.02, -0.25, 30.48], [-1.52, -0.83, 25.66], [-5.19, -0.24, 27.46], [-2.0, -3.28, 36.15], [-5.07, -3.28, 36.39], [-5.07, -3.28, 33.41], [-2.0, -3.28, 33.4], [-1.96, -3.22, 30.49], [-5.02, -3.25, 30.42], [-4.91, -3.59, 26.88], [-1.88, -3.3, 27.74], [-8.15, -9.31, 36.15], [-5.07, -9.31, 36.39], [-5.07, -9.31, 33.41], [-8.15, -9.31, 33.4], [-8.16, -9.34, 30.5], [-5.1, -9.34, 30.43], [-5.1, -9.26, 27.32], [-8.23, -9.26, 27.73], [-5.07, -6.3, 36.15], [-2.0, -6.3, 36.39], [-1.99, -6.29, 33.41], [-5.07, -6.29, 33.4], [-5.0, -6.28, 30.6], [-1.9, -6.28, 30.48], [-1.72, -6.22, 27.43], [-4.79, -6.39, 27.95], [-5.07, -12.33, 36.15], [-8.15, -12.33, 36.39], [-8.14, -12.33, 33.41], [-5.07, -12.33, 33.4], [-5.13, -12.36, 30.39], [-8.21, -12.35, 30.36], [-8.46, -12.19, 26.85], [-5.24, -12.22, 27.6]], "largest_force_eV_per_A": 0.147}, "notes_on_the_results": {"known_limit": "Against measurements of liquid metals on crystals with a gap, this method's works of separation did worse than predicting no change. They are those of ideal, clean faces, and can be many times the measured ones, above all on diamond, SiC and nitrides. ", "warnings": ["The slab of SiC carries a field, by which its levels are put 0.19 eV higher at the interface than in its middle. The values are less sure for that.", "Alone, the slab of SiC has states deep in its gap, as a face that isn't fully reconstructed does. Its bare levels, the dipole and the work may therefore be far from a real surface's, and so may the line-up where the crystals hardly bond.", "The joined cell has rearranged, moving an atom of La in LaS by 2.1 Å, and another search could end elsewhere.", "The crystals have begun to react or mix, and the values include that. These atoms have lost at least half of their shortest bonds to their own crystal, and are bonded to the other: 1 La of LaS (from S to C)."]}, "run_times": ["structure search with the learned potential PET-MAD and D3 (208 atoms): 861 s on 16 vCPUs (AMD EPYC).", "r²SCAN+rVV10 potentials and edges of a bulk crystal in our DFT code (12 atoms): 10 s on 16 vCPUs (AMD EPYC).", "HSE06 band edges of a bulk crystal in our DFT code (12 atoms): 13 s on 16 vCPUs (Intel Xeon).", "r²SCAN+rVV10 relaxation of a slab in our DFT code, 8 runs (40 to 208 atoms): 29 to 2,438 s each on 16 vCPUs (AMD EPYC, Intel Xeon).", "r²SCAN+rVV10 single point of a slab in our DFT code, 7 runs (40 to 208 atoms): 13 to 336 s each on 16 vCPUs (AMD EPYC)."]}